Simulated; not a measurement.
{"title": "Diffusion of Pt through TiSi, as an interstitial", "series": ["Guests in TiSi, between the sites", "Pt in silicides, between the sites"], "method": "Plane-wave PAW DFT in our DFT code, in a neutral periodic cell of the ideal crystal, of fixed size, at 0 K, with no zero-point energy or spin–orbit coupling. The learned potential PET-MAD-S 1.6 proposed starting structures, and gives none of the values. r²SCAN relaxed them with quicker settings: a 2×2×2 k-mesh, a smearing of 0.2 eV, coarser grids, larger cores for a host's late metals, and plane waves that fade out around 390 eV. r²SCAN's energies are single points at those structures, on a 6×6×5 mesh (interpolated from a coarser one) with that cutoff at 570 eV and a search for lower electronic and magnetic states, and are extrapolated from a smearing of 0.1 eV to none. PBEsol, RPBE and optB86b-vdW gave single points on the coarse mesh, with spin only where r²SCAN has moments and with those structures stretched to each one's own lattice, and take r²SCAN's correction for the mesh.", "search": "The potential found 12 forms and tried 51 paths between them. r²SCAN then made 16 relaxations, screened the saddles that could matter by single points, and made 4 climbing-image elastic bands, from bent starts. No saddle's vibrations were calculated. The search lets the guest push out a host atom that stays near, but adds no other defect to the ideal crystal. This is diffusion through the perfect lattice, while in a real film grain boundaries are often much faster.", "definitions": "The migration barrier is the highest saddle of the lowest path found on which the guest can travel without end, over the defect's lowest form. The highest saddle over the guest's own element is the solution energy plus the barrier. The guest comes from face-centred cubic Pt. A relaxation volume is by how much the defect would swell the crystal at a fixed shape (which the bulk modulus also assumes), and directions are on the conventional cell's three axes.", "known_errors": "Interstitials' barriers in compounds haven't been checked against measurements. In tests, a final mesh 1.6 times as dense moved 9 barriers by 0.01 eV on average (0.4% of their size, and 0.03 eV at most), and 21 vacancies' formation energies by 0.03 eV on average (1.4% of their size, and 0.13 eV at most). Cells of twice the size moved 14 barriers by 0.09 eV on average (3.0% of their size, and 0.39 eV at most), and 12 vacancies' formation energies by 0.07 eV on average (2.3% of their size, and 0.29 eV at most). VASP in our DFT code's place moved 7 barriers by 0.01 eV on average (0.3% of their size, and 0.02 eV at most), and 4 vacancies' formation energies by 0.01 eV on average (0.3% of their size, and 0.02 eV at most). The search can miss a lower path or form. Of 53 routes that a test searched again, twice as hard and with other potentials, 4 ended with a saddle or a resting form over 0.1 eV lower, and 2 with one that much higher, by up to 23% of the barrier. ", "host": {"name": "TiSi", "structure": "FeB type", "space_group": "Pnma (62)", "r²SCAN lattice constants, Å": [6.507, 3.631, 4.99], "r²SCAN bulk modulus, GPa": 155, "supercell": "96 sites, at least 11.91 Å from their images", "formation energy, eV per atom": {"r²SCAN": -0.8, "PBEsol": -0.85, "RPBE": -0.74, "optB86b-vdW": -0.77}, "r²SCAN mean Bader charges, e": {"Ti": 1.26, "Si": -1.26}, "r²SCAN chemical potentials, in eV from the pure elements'": {"Ti-rich": {"Ti": 0.0, "Si": -1.61}, "Si-rich": {"Ti": -1.61, "Si": 0.0}}}, "values": {"migration barrier, eV": {"r²SCAN": 1.76, "PBEsol": 1.79, "RPBE": 1.7, "optB86b-vdW": 1.66}, "solution energy, eV": {"r²SCAN": 2.93, "PBEsol": 2.92, "RPBE": 2.67, "optB86b-vdW": 2.9}, "highest saddle over the guest's own element, eV": {"r²SCAN": 4.69, "PBEsol": 4.71, "RPBE": 4.38, "optB86b-vdW": 4.56}, "directions": "That barrier is for travel along [0 1 0] or any equivalent.", "migration barrier in all three dimensions, eV": {"r²SCAN": 1.96, "PBEsol": 1.95, "RPBE": 1.87, "optB86b-vdW": 1.84}, "with the guest never resting on a host atom's site": {"lowest such form over the lowest of all, eV": {"r²SCAN": 0.02, "PBEsol": 0.09, "RPBE": 0.08, "optB86b-vdW": 0.07}, "migration barrier from that form, eV": {"r²SCAN": 1.75, "PBEsol": 1.7, "RPBE": 1.62, "optB86b-vdW": 1.59}}, "agreement": "r²SCAN, PBEsol, RPBE and optB86b-vdW put the migration barrier from 1.66 to 1.79 eV, a spread of 7% of r²SCAN's value."}, "rates": {"about": "Each is log₁₀ of a rate in s⁻¹, as ν exp(−E/kT) with that functional's energy. ν is 2.8 THz, the frequency in a sine-shaped well of the limiting hop's r²SCAN height, length and mass. That leaves out the entropy and the number of equivalent hops, which can add two or more decades, and an error of 0.1 eV is 0.75 decades at 400 °C.", "one interstitial's passages over the highest saddle": {"100 °C": {"r²SCAN": -11.4, "PBEsol": -11.7, "RPBE": -10.6, "optB86b-vdW": -10.0}, "400 °C": {"r²SCAN": -0.8, "PBEsol": -0.9, "RPBE": -0.3, "optB86b-vdW": -0.0}, "800 °C": {"r²SCAN": 4.2, "PBEsol": 4.1, "RPBE": 4.4, "optB86b-vdW": 4.6}}}, "the lowest form, in r²SCAN": {"form": "The guest is on a site of Si, 0.03 Å from its centre. An atom of Si lies off the sites, 2.25 Å from the guest.", "guest's nearest atoms' distances, Å": {"Si": [2.25, 2.37, 2.37], "Ti": [2.65, 2.65, 2.73, 2.81, 2.88, 2.88, 2.88]}, "guest's Bader charge, e": -2.34, "guest's Bader volume, Å³": 23.3, "guest's moment, μB": 0.0, "relaxation volume, Å³": 23.8, "atoms around the guest (x y z from it, Å)": "Si -1.05 0.00 1.99; Si -0.57 1.83 -1.39; Si -0.57 -1.83 -1.39; Ti 1.89 -1.85 -0.04; Ti 1.89 1.85 -0.04; Ti 0.85 0.00 -2.60; Ti -2.46 0.00 -1.36; Ti -1.56 2.14 1.14; Ti -1.56 -2.14 1.14; Ti 1.22 0.00 2.61; Si -3.29 0.00 1.08; Si 3.31 0.00 1.07"}, "the highest saddle, in r²SCAN": {"on a hop in which": "the guest moves 2.38 Å", "guest's nearest atoms' distances, Å": {"Si": [2.22, 2.34], "Ti": [2.23, 2.27, 2.85]}, "guest's Bader charge, e": -1.88, "guest's Bader volume, Å³": 21.7, "guest's moment, μB": 0.0, "relaxation volume, Å³": 27.3, "atoms around the guest (x y z from it, Å)": "Si -0.16 -0.90 2.03; Ti -1.51 -1.03 -1.29; Ti 1.69 1.30 0.78; Si 0.44 1.05 -2.05; Ti -2.02 0.98 1.76; Ti 1.29 -2.57 0.55; Ti -1.02 2.77 -0.74; Ti 2.26 -0.78 -1.93; Si -2.93 1.03 -0.86; Si 0.42 -2.62 -1.92; Si -0.16 2.82 1.71; Si 3.17 -0.79 0.65; Si 0.46 1.04 3.22"}, "path": {"about": "Energies here are r²SCAN's with the quicker settings, over form A, which is the lowest with the final ones. These hops can be repeated without end, and each round advances the guest by 1.82 Å along [0 1 0] on average.", "forms": {"A": {"energy, eV": 0.0, "form": "The guest is on a site of Si, 0.03 Å from its centre. An atom of Si lies off the sites, 2.25 Å from the guest."}, "B": {"energy, eV": 0.03, "form": "The guest lies off the sites, 1.93 Å from the nearest."}}, "hops": [{"from": "A", "to": "B", "in which": "the guest moves 2.4 Å and an atom of Si moves 2.19 Å", "top, eV": 1.15}, {"from": "B", "to": "B", "in which": "the guest moves 2.38 Å", "top, eV": 1.79}, {"from": "B", "to": "A", "in which": "the guest moves 2.4 Å and an atom of Si moves 2.19 Å", "top, eV": 1.15}]}, "run_times": ["r²SCAN relaxation of the perfect supercell, in our DFT code (96 atoms): 67 s on 16 vCPUs (AMD EPYC).", "r²SCAN single points at the full cutoff, on the fine mesh with a search for lower electronic states, and on the coarse mesh, in our DFT code, 5 runs (96 to 97 atoms): 29 to 45 s each on one H100.", "single points in PBEsol, RPBE, optB86b-vdW, in our DFT code, 2 runs (96 to 97 atoms): 18 to 22 s each on one H100.", "relaxations of a reference crystal or molecule in each functional, in our DFT code, 8 runs (1 to 8 atoms): 11 to 177 s each on 8 vCPUs (AMD EPYC, AMD EPYC 9755, Intel Xeon Platinum 8259CL).", "a search for forms and paths with the learned potential PET-MAD-S 1.6, which only proposes structures (97 atoms): 737 s on 8 vCPUs (Intel Xeon).", "a stretch of the search for the lowest path, which is many r²SCAN relaxations and elastic bands, in our DFT code (97 atoms): 106 s on one H100."]}